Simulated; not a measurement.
{"material": "I4₁/a BaWO₄(001) on P-4m2 InGaAs₂(001) [zincblende (100)]", "family": "junctions of semiconductors and insulators", "design": {"substrate": "InGaAs2", "film": "BaWO4", "fit": 1}, "method": "One abrupt interface between two stoichiometric slabs in vacuum, at 0 K, with the film strained to the substrate. Indices are on the axes of each space group's standard setting. Each crystal was relaxed beforehand in r²SCAN+rVV10 in VASP. The learned potential PET-MAD ranked its faces and endings, and with D3 chose the arrangement, and but for magnetic metals and some other magnets set the film's thinning and inner displacements and each slab's far face, which DFT holds as they are. r²SCAN+rVV10 in our DFT code (PAW, 480 eV, dipole correction) relaxed up to 6 Å on each side of the interface, and the same atoms of each slab alone, for up to three pairs of endings. The values are those of the pair with the highest work of separation less the cost of its two cuts, which is the potential's less what the bare slabs gain in DFT. Band edges are those of the unstrained bulk crystals in HSE06, plus any spin–orbit shift from r²SCAN in VASP, lined up by the atoms' potentials in each slab's middle, and followed to the interface along any field there.", "check_against_measurements": {"summary": "The valence offsets were compared with published measurements on 103 pairs, whatever face was measured, and the conduction offsets on 40, many of them derived from measured gaps. They were 0.91 and 0.93 eV off (root mean square). Half of the valence offsets were within 0.38 eV, but 19 missed by over 1 eV, and the worst by 3.9 eV. Sorted afterwards, those with a face that is said to be made neutral by a partly filled plane, or with a warning of a field, did no better than predicting no change, and those with a gap of over 6 eV were about 1.2 eV off. The work and the dipole are unchecked. About a fifth of the library was added after this comparison: most of its magnets, ordered alloys and semimetals, every crystal of over 24 atoms, and those with Pr, Nd or a noble gas.", "properties": {"valence offset": {"bar": "missed, with a mean error in a change of 0.92 eV, against a bar of 0.35 and 1.76 for predicting no change", "least_change_taken_as_resolved": "0.95 eV"}, "conduction offset": {"bar": "missed, with a mean error in a change of 0.70 eV, against a bar of 0.35 and 1.42 for predicting no change", "least_change_taken_as_resolved": "0.95 eV"}}}, "warnings": ["Under this face, InGaAs₂'s ordered cell has planes with unlike shares of In and Ga, where a random alloy's are alike. So its bare levels and the values belong to this ordering and ending, and needn't be the alloy's.", "InGaAs₂ is a small ordered cell, which stands for a crystal whose mixed atoms are usually disordered. Its gap and band edges may differ from a random one's by a few tenths of an eV.", "Nothing tests how far the two crystals would react in time, or whether this interface could be grown. Other faces, endings or oxygen contents can give very different values."], "caution": "Some of these results are doubtful; see the notes after them.", "substrate": {"formula": "InGaAs2", "space_group": "P-4m2", "lattice_lengths_A": [4.129, 4.129, 5.929], "face": "(001)", "cells_in_the_ending": 2, "outer_planes_before_relaxing": "Ga, As₂ at 1.4 Å, In₂ at 3.0 Å", "on_the_relaxed_bare_face": "each element's outermost atom lies at a depth of 0.0 Å for Ga, 0.0 Å for As and 1.7 Å for In", "hse06_gap_eV": 0.56, "r2scan_rvv10_gap_without_spin_orbit_coupling_eV": 0.33, "spin_orbit_coupling_included": true, "bare_ionisation_energy_eV": 4.89, "bare_electron_affinity_eV": 4.33}, "film": {"formula": "BaWO4", "space_group": "I4_1/a", "lattice_lengths_A": [5.609, 5.609, 12.56], "face": "(001)", "cells_in_the_ending": 1, "outer_planes_before_relaxing": "O₂, BaW at 1.0 Å, O₂ at 2.0 Å", "on_the_relaxed_bare_face": "each element's outermost atom lies at a depth of 0.0 Å for O, 0.9 Å for Ba and 1.0 Å for W", "note": "The lattice lengths are the unstrained crystal's, and the bare levels the strained film's.", "hse06_gap_eV": 6.22, "r2scan_rvv10_gap_without_spin_orbit_coupling_eV": 5.19, "spin_orbit_coupling_included": true, "bare_ionisation_energy_eV": 8.04, "bare_electron_affinity_eV": 1.82}, "fit": "1 cell of BaWO₄(001) on 2 of InGaAs₂(001), with [010] along [110], in 34.1 Å² and 68 atoms; the film is strained by +4.1% and +4.1% in the plane and −5.0% along its normal", "values": {"valence_offset_eV": -4.37, "conduction_offset_eV": 1.28, "work_of_separation_J_per_m2": 0.72, "shortest_distance_across_A": 2.11, "interface_dipole_eV": -1.22, "alignment": "straddling (type I), with the lower conduction edge in InGaAs₂ and the higher valence edge in InGaAs₂"}, "standard_errors": {"work_of_separation_J_per_m2": 0.02, "valence_offset_eV": 0.02, "conduction_offset_eV": 0.02, "interface_dipole_eV": 0.16, "shortest_distance_across_A": 0.14}, "definitions": {"valence_offset_eV": "The film's valence edge less the substrate's.", "conduction_offset_eV": "The film's conduction edge less the substrate's.", "work_of_separation_J_per_m2": "The energy to part the interface into two relaxed slabs, with the film still strained.", "shortest_distance_across_A": "The shortest distance between an atom of the substrate and one of the film.", "interface_dipole_eV": "How far joining raises the film's levels against the substrate's, from where a common vacuum level puts them.", "standard_errors": "Rough allowances for tied endings, a field in a slab, charge in r²SCAN's bands or a semimetal's gap on the k-mesh. They aren't statistical, and leave out the method's own error."}, "search": ["the learned potential PET-MAD, with D3's dispersion, relaxed 32 placings of 2 pairs of endings, and has a work of separation of 0.76 J/m² for this one", "InGaAs₂(001) is made neutral by a partly filled outer plane, and ends, before relaxing and in 2 cells of its face, in Ga, As₂ at 1.4 Å, In₂ at 3.0 Å", "BaWO₄ ends, before relaxing and in one cell of its face, in O₂, BaW at 1.0 Å, O₂ at 2.0 Å", "InGaAs₂'s indices are on its ordered cell's axes, and its (001) is the (100) face of its parent zincblende"], "other_endings": ["in the same DFT with InGaAs₂ ending in In, As₂ at 1.6 Å, Ga₂ at 3.0 Å, which ranks 0.01 J/m² behind: valence offset −4.42 eV, conduction offset +1.24 eV, dipole −0.91 eV and work of separation 0.76 J/m², with a bare ionisation energy of 4.52 eV for InGaAs₂ and O–In nearest across (its joined cell's furthest atom, of In, moved 0.99 Å)", "another pair of endings ties with the first, in this ranking or in the potential's alone, so its values could have come first"], "bonding": "shortest distance across 2.11 Å (O–Ga, the film's atom first); contacts within 1.17 times their covalent radii and 0.7 Å of both atoms' shortest: O–Ga 5.9 per nm² at 2.11 Å, Ba–As 5.9 per nm² at 3.42 Å", "structure": {"cell_A": [[4.129, 4.129, 0.0], [-4.129, 4.129, 0.0], [0.0, 0.0, 53.76]], "symbols": "Ga As As In In As As Ga Ga As As In In As As Ga Ga As As In In As As Ga Ga As As In In As As Ga O O Ba W O O O O Ba W O O O O Ba W O O O O Ba W O O O O Ba W O O O O Ba W O O", "substrate_atoms": 32, "positions_from_the_learned_potential_A": [[-2.06, 6.19, 6.97], [2.06, 4.36, 7.0], [-2.07, 3.89, 7.0], [-0.0, 8.25, 8.69], [-0.0, 4.12, 8.69], [0.0, 6.19, 10.31], [-0.0, 2.06, 10.31], [2.06, 2.06, 11.66], [-2.06, 2.06, 11.66], [2.06, 4.13, 13.02], [-2.06, 4.13, 13.02], [0.0, 0.0, 14.63], [0.0, 4.13, 14.63], [0.0, 6.19, 16.23], [0.0, 2.06, 16.23], [2.06, 2.06, 17.59], [-2.06, 2.06, 17.59], [2.06, 4.13, 18.95], [-2.06, 4.13, 18.95], [0.0, 0.0, 20.56], [0.0, 4.13, 20.56], [0.0, 6.19, 22.16], [0.0, 2.06, 22.16], [2.06, 2.06, 23.52], [-2.06, 2.06, 23.52], [2.11, 4.13, 24.87], [-2.1, 4.12, 24.86], [0.0, 8.25, 26.56], [0.0, 4.13, 26.39], [-0.24, 6.1, 28.09], [0.25, 2.15, 28.08], [-2.06, 2.06, 28.69], [-0.61, 1.81, 46.79], [0.64, 6.42, 46.78], [-2.05, 6.17, 45.87], [2.08, 6.17, 45.8], [-1.73, 3.58, 44.88], [1.77, 4.63, 44.89], [-0.33, 6.77, 43.85], [0.37, 1.44, 43.85], [0.02, 4.11, 42.88], [0.02, 8.23, 42.87], [2.69, 4.45, 41.89], [-2.65, 3.77, 41.89], [-0.58, 5.84, 40.88], [0.63, 2.38, 40.88], [-2.04, 2.04, 39.89], [-2.04, 6.17, 39.89], [2.42, 3.5, 38.9], [-2.37, 4.71, 38.9], [-0.31, 2.65, 37.9], [0.35, 5.57, 37.9], [-4.1, 4.11, 36.91], [0.02, 4.11, 36.91], [-1.43, 4.45, 35.92], [1.48, 3.77, 35.92], [-0.58, 1.71, 34.91], [0.63, 6.51, 34.91], [-2.04, 6.17, 33.95], [-2.04, 2.04, 33.94], [-1.66, 3.47, 32.94], [1.7, 4.74, 32.94], [-0.44, 6.85, 31.78], [0.47, 1.37, 31.8], [0.01, 4.11, 30.91], [0.01, 8.25, 30.79], [2.58, 4.65, 30.0], [-2.55, 3.6, 30.0]], "relaxed_positions_A": [[-2.06, 6.19, 6.97], [2.06, 4.36, 7.0], [-2.07, 3.89, 7.0], [-0.0, 8.25, 8.69], [-0.0, 4.12, 8.69], [0.0, 6.19, 10.31], [-0.0, 2.06, 10.31], [2.06, 2.06, 11.66], [-2.06, 2.06, 11.66], [2.06, 4.13, 13.02], [-2.06, 4.13, 13.02], [0.0, 0.0, 14.63], [0.0, 4.13, 14.63], [0.0, 6.19, 16.23], [0.0, 2.06, 16.23], [2.06, 2.06, 17.59], [-2.06, 2.06, 17.59], [2.06, 4.13, 18.95], [-2.06, 4.13, 18.95], [0.0, 0.0, 20.56], [0.0, 4.13, 20.56], [0.0, 6.19, 22.16], [0.0, 2.06, 22.16], [2.06, 2.06, 23.52], [-2.06, 2.06, 23.52], [2.1, 4.14, 24.88], [-2.1, 4.12, 24.88], [0.0, 8.25, 26.54], [0.0, 4.13, 26.41], [-0.24, 6.12, 28.11], [0.25, 2.13, 28.11], [-2.06, 2.06, 28.68], [-0.62, 1.82, 46.81], [0.62, 6.42, 46.8], [-2.06, 6.18, 45.88], [2.07, 6.18, 45.82], [-1.75, 3.59, 44.9], [1.76, 4.64, 44.91], [-0.35, 6.78, 43.87], [0.36, 1.44, 43.87], [0.01, 4.12, 42.9], [0.01, 8.24, 42.89], [2.68, 4.45, 41.91], [-2.66, 3.78, 41.91], [-0.6, 5.85, 40.9], [0.62, 2.39, 40.9], [-2.06, 2.05, 39.91], [-2.05, 6.18, 39.91], [2.41, 3.51, 38.92], [-2.39, 4.72, 38.92], [-0.33, 2.65, 37.91], [0.34, 5.57, 37.92], [-4.12, 4.12, 36.93], [0.01, 4.11, 36.93], [-1.45, 4.45, 35.94], [1.47, 3.78, 35.94], [-0.6, 1.72, 34.93], [0.62, 6.52, 34.93], [-2.05, 6.18, 33.92], [-2.05, 2.05, 33.95], [-1.67, 3.49, 32.96], [1.69, 4.75, 32.96], [-0.43, 6.86, 31.83], [0.44, 1.38, 31.83], [0.01, 4.12, 30.88], [0.01, 8.25, 30.81], [2.57, 4.63, 30.03], [-2.55, 3.61, 30.03]], "largest_force_eV_per_A": 0.049}, "notes_on_the_results": {"known_limit": "Our DFT code often warns that a k-mesh, which is shifted off Γ, lacks the crystal's symmetry. For 107 bulk crystals with that warning, the HSE06 gaps were within 0.1 eV of VASP's. Its effect on the slabs is untested. ", "warnings": ["InGaAs₂'s bare levels, and so the dipole, are those of its partly filled plane, and may be far from a real surface's. So may the line-up, where the crystals hardly bond.", "In the slab of BaWO₄, the elements' potentials have shifted from the bulk's by amounts that differ by 0.38 eV, and their mean places its edges.", "Alone, the slab of InGaAs₂ has rearranged, moving an atom of Ga by 1.2 Å, much as in the joined cell. Its bare levels are that slab's, and the work is measured against it."]}, "run_times": ["structure search with the learned potential PET-MAD and D3 (68 atoms): 123 s on 16 vCPUs (Intel Xeon).", "r²SCAN+rVV10 potentials and edges of a bulk crystal in our DFT code, 2 runs (4 to 12 atoms): 6 s each on 16 vCPUs (AMD EPYC).", "HSE06 band edges of a bulk crystal in our DFT code, 2 runs (4 to 12 atoms): 7 to 25 s each on 16 vCPUs (AMD EPYC, Intel Xeon).", "r²SCAN+rVV10 relaxation of a slab in our DFT code, 5 runs (32 to 68 atoms): 35 to 301 s each on 16 vCPUs (AMD EPYC).", "r²SCAN+rVV10 single point of a slab in our DFT code, 5 runs (32 to 68 atoms): 23 to 102 s each on 16 vCPUs (AMD EPYC)."]}